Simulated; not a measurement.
{"property": "how strain changes a point defect's energies", "host": "wurtzite GaN", "formula": "GaN", "defect": "Al on a site of Ga paired with an interstitial F", "symbol": "Al_Ga–F_i", "method": "Plane-wave PAW DFT, in a supercell of 156 sites with one k-point away from Γ, Gaussian smearing of 0.01 eV and no symmetry, at 0 K and without vibrations, dispersion or spin–orbit coupling. Each charge starts from its own lowest site, structure and spin, which a search of many sites, rebonded shapes and random moves had found in r²SCAN and HSE06, without strain and with an older build. HSE06 relaxed the atoms to 0.005 eV/Å without strain, and to 0.01 at each strain of the series. DD-r²SCAN and r²SCAN each moved the atoms again, without strain. Each method has its own lattice and elastic constants, and its cutoff's middle is 510 eV in HSE06, 570 eV in DD-r²SCAN and 570 eV in r²SCAN. DD-r²SCAN is a dielectric-dependent global hybrid on r²SCAN, whose 18.4% of exact exchange is the inverse of r²SCAN's optical permittivity. G₀W₀ gives only the slope of the host's gap, on r²SCAN's orbitals and lattice and among 6×6×2 k-points, and warned that its gap or screening isn't converged. Each relaxed cell was searched for lower electronic states. A strained one starts from the unstrained structure and magnetic order, so another form may come lower under strain. Dipoles come from the stress less the perfect supercell's, averaged over the defect's own symmetry. Charged formation energies have Kumagai and Oba's correction, with r²SCAN's static permittivity and its slope in the strain. Their dipoles take the band edge's own slope, in place of the program's estimated offset.", "known_error": "Against measurements, and as a share of their mean size, HSE06 missed the volumes of 12 dopants in Si, Ge, GaAs and diamond by 20% on average, the pressure shifts of 16 levels in Si, Ge, GaAs and InP by 19%, and the traceless dipoles of 6 defects in Si and diamond by 26%, with every clear sign right. Most of those levels' shifts are largely the band's own. No other host was checked, and so no oxide or nitride.", "definitions": "Strain and stress are positive in tension. The conventional cell's a lies along x and its b in the plane of x and y, and tensors are listed as xx, yy, zz, yz, xz and xy. The elastic dipole is minus the formation energy's slope in the strain, with the atoms' chemical potentials fixed. The relaxation volume is that energy's slope in the pressure, where 1 Å³ is 6.24 meV/GPa. It's the crystal's change of volume at a fixed number of sites. An atom's listed neighbours are only its nearest, and may leave out bonds that are over about a tenth longer. A charged defect's values depend on where its electrons go, and have the Fermi level tied to the valence band's top unless they name the conduction band. Where a strain splits either edge, dipoles and slopes take its mean, while the series takes the highest valence state and the lowest conduction one. Under biaxial strain the crystal is a film on the named plane with a free face, and under uniaxial stress a bar along the named direction with free sides, both by linear elasticity. Slopes are for the printed orientation under each equivalent plane or direction. The series takes at each sign the one that lowers the energy most, as if the defect could turn. Each charge is oriented and turned by itself, so the difference of two charges' printed slopes needn't be a level's. The values hold only for the printed form and its copies under the host's symmetry. Any form on an unlike site or along an unlike bond (basal instead of along c, or the reverse) wasn't strained, though it can lie close in energy and have slopes of the other sign.", "notes": [], "host_crystal": {"space_group": "P6_3mc", "a_b_c_Å": {"HSE06": [3.185, 3.185, 5.178], "DD-r²SCAN": [3.171, 3.171, 5.157], "r²SCAN": [3.184, 3.184, 5.184]}, "volume_per_atom_Å3": {"HSE06": 11.37, "DD-r²SCAN": 11.23, "r²SCAN": 11.38}, "bulk_modulus_GPa": {"HSE06": 199, "DD-r²SCAN": 209, "r²SCAN": 196}, "elastic_constants_in_HSE06_GPa": {"C11": 368, "C12": 134, "C13": 96, "C33": 402, "C44": 101, "C66": 117}, "band_gap_eV": {"HSE06": 3.22, "DD-r²SCAN": 3.81, "r²SCAN": 2.37}, "gap_under_pressure_meV_per_GPa": {"HSE06": 38.6, "DD-r²SCAN": 37.6, "r²SCAN": 35.7, "G₀W₀": 46.2}, "dipole_to_add_per_unit_charge_for_the_conduction_band_in_HSE06_eV": [5.9, 5.9, 11.2, 0.0, 0.0, 0.0]}, "states": [{"charge": 1, "net_spin_μB": 0, "structure_in_HSE06": {"point_group_within_0.1_Å": "m", "in_words": "One Al has 1 F at 1.81 Å and 3 N at 1.85 to 1.87 Å, and lies 0.74 Å from a site of Ga, which in the perfect crystal has 4 neighbours at a mean 1.95 Å. One F lies between the sites, with 1 N at 1.48 Å and 1 Al at 1.81 Å. One N has 1 F at 1.48 Å and 3 Ga at 1.97 to 2.02 Å, and lies 0.51 Å from a site of N, which in the perfect crystal has 4 neighbours at a mean 1.95 Å.", "nearest_atoms_Å": ["Al -0.10 0.04 -1.66", "N -0.12 0.06 1.54", "F 0.22 -0.10 0.12", "N -0.11 1.90 -1.65", "N -1.71 -0.87 -1.64", "N 1.52 -0.89 -1.72", "Ga -0.12 2.01 1.79", "Ga -1.81 -0.93 1.77", "Ga 1.61 -0.94 1.85"]}, "Bader_charges_and_volumes_in_HSE06": "Al +2.50 e and 3.6 Å³; F -0.61 e and 9.9 Å³; N -0.80 e and 10.9 Å³; the perfect host's Ga +1.69 e and 9.1 Å³; the perfect host's N -1.69 e and 13.7 Å³", "elastic_dipole_eV": {"HSE06": [8.4, 7.6, 18.3, -0.1, 0.2, -0.7], "DD-r²SCAN": [8.8, 7.9, 18.8, -0.1, 0.2, -0.7], "r²SCAN": [8.9, 8.0, 18.3, -0.1, 0.2, -0.8]}, "relaxation_volume_Å3": {"HSE06": 9.2, "DD-r²SCAN": 9.1, "r²SCAN": 9.6}, "relaxation_volume_with_the_Fermi_level_at_the_conduction_band_Å3": {"HSE06": 15.4, "DD-r²SCAN": 15.1, "r²SCAN": 15.3}, "slopes_of_the_formation_energy": {"meV_per_%_of_biaxial_strain": {"(0 0 1)": {"HSE06": -73, "DD-r²SCAN": -76, "r²SCAN": -83}}, "meV_per_%_of_strain_under_uniaxial_stress": {"[1 0 0], [0 1 0]": {"HSE06": -30, "DD-r²SCAN": -31, "r²SCAN": -34}, "[1 1 0]": {"HSE06": -14, "DD-r²SCAN": -14, "r²SCAN": -16}}}}, {"charge": -1, "net_spin_μB": 0, "structure_in_HSE06": {"point_group_within_0.1_Å": "m", "in_words": "One F lies between the sites, with 1 Al at 1.81 Å and 2 Ga at 2.00 Å. One Al has 1 F at 1.81 Å and 4 N at 1.95 to 1.98 Å, and lies on a site of Ga, which in the perfect crystal has 4 neighbours at a mean 1.95 Å.", "nearest_atoms_Å": ["F 0.00 0.83 0.35", "Al 0.00 -0.83 -0.35", "N 0.00 -2.68 -0.99", "N 1.65 -0.07 -1.08", "N -1.65 -0.07 -1.09", "N 0.00 -1.05 1.61", "Ga -1.58 1.81 -0.39", "Ga 1.58 1.81 -0.39"]}, "Bader_charges_and_volumes_in_HSE06": "F -0.91 e and 8.2 Å³; Al +2.50 e and 3.7 Å³", "elastic_dipole_eV": {"HSE06": [7.3, 5.7, 10.0, -1.1, 0.0, 0.0], "DD-r²SCAN": [7.6, 5.9, 10.5, -1.1, 0.0, 0.0], "r²SCAN": [7.1, 5.5, 10.1, -1.1, 0.0, 0.0]}, "relaxation_volume_Å3": {"HSE06": 6.2, "DD-r²SCAN": 6.1, "r²SCAN": 6.2}, "relaxation_volume_with_the_Fermi_level_at_the_conduction_band_Å3": {"HSE06": 0.0, "DD-r²SCAN": 0.1, "r²SCAN": 0.5}, "slopes_of_the_formation_energy": {"meV_per_%_of_biaxial_strain": {"(0 0 1)": {"HSE06": -82, "DD-r²SCAN": -84, "r²SCAN": -79}}, "meV_per_%_of_strain_under_uniaxial_stress": {"[1 0 0]": {"HSE06": -38, "DD-r²SCAN": -39, "r²SCAN": -37}, "[1 1 0], [0 1 0]": {"HSE06": -23, "DD-r²SCAN": -23, "r²SCAN": -21}}}}], "levels": [{"transition": "(+1/-1)", "above_the_valence_band_eV": {"HSE06": 0.72, "DD-r²SCAN": 0.83, "r²SCAN": 0.09}, "growth_of_its_distance_from_the_valence_band_meV_per_GPa": {"HSE06": -9, "DD-r²SCAN": -9, "r²SCAN": -11}, "growth_of_its_distance_from_the_conduction_band_meV_per_GPa": {"HSE06": 48, "DD-r²SCAN": 47, "r²SCAN": 46}}], "agreement_of_the_methods": "Each of the defect's volumes and slopes has 3 methods. Of the 11 that aren't close to zero, they agree on every sign, and their range is a median 6% of the largest size. They agree on the order of the charges' volumes.", "series_in_HSE06": {"hydrostatic_pressure": {"volume_change_%": [-1.5, 0.0, 1.5], "pressure_GPa": [3.09, 0.0, -2.88], "band_gap_eV": [3.341, 3.225, 3.11], "charge_+1": {"change_in_formation_energy_meV": [173, 0, -169], "the_same_at_the_conduction_band_meV": [289, 0, -284], "mean_distance_from_Al_to_its_1_nearest_F_Å": [1.809, 1.81, 1.811], "mean_distance_from_F_to_its_1_nearest_N_Å": [1.473, 1.477, 1.481]}, "charge_-1": {"change_in_formation_energy_meV": [117, 0, -114], "mean_distance_from_F_to_its_1_nearest_Al_Å": [1.807, 1.811, 1.814], "mean_distance_from_Al_to_its_1_nearest_F_Å": [1.807, 1.811, 1.814]}, "(+1/-1)_above_the_valence_band_eV": [0.688, 0.716, 0.743]}, "biaxial_strain_on_(0 0 1)": {"strain_%": [-2.0, -1.0, 0.0, 1.0, 2.0], "stress_GPa": [-9.77, -4.71, 0.0, 4.37, 8.4], "volume_change_per_unit_strain": 1.52, "band_gap_eV": [3.321, 3.282, 3.225, 3.094, 2.944], "rise_of_the_valence_top_beyond_its_mean_slope_meV": [15, 4, 0, 62, 137], "charge_+1": {"change_in_formation_energy_meV": [146, 74, 0, -17, -29], "the_same_at_the_conduction_band_meV": [243, 131, 0, -148, -310], "mean_distance_from_Al_to_its_1_nearest_F_Å": [1.789, 1.799, 1.81, 1.821, 1.831], "mean_distance_from_F_to_its_1_nearest_N_Å": [1.473, 1.475, 1.477, 1.479, 1.481]}, "charge_-1": {"change_in_formation_energy_meV": [155, 80, 0, -143, -298], "mean_distance_from_F_to_its_1_nearest_Al_Å": [1.794, 1.802, 1.811, 1.819, 1.827], "mean_distance_from_Al_to_its_1_nearest_F_Å": [1.794, 1.802, 1.811, 1.819, 1.827]}, "(+1/-1)_above_the_valence_band_eV": [0.72, 0.719, 0.716, 0.653, 0.582]}, "uniaxial_stress_along_[1 0 0]_unless_another_is_named": {"strain_%": [-1.0, 0.0, 1.0], "stress_GPa": [-3.15, 0.0, 3.02], "volume_change_per_unit_strain": 0.52, "band_gap_eV": [3.206, 3.225, 3.166], "rise_of_the_valence_top_beyond_its_mean_slope_meV": [39, 0, 36], "charge_+1": {"direction": ["[1 1 0]", null, "[1 0 0]"], "change_in_formation_energy_meV": [52, 0, 3], "the_same_at_the_conduction_band_meV": [33, 0, -56], "mean_distance_from_Al_to_its_1_nearest_F_Å": [1.807, 1.81, 1.814], "mean_distance_from_F_to_its_1_nearest_N_Å": [1.477, 1.477, 1.478]}, "charge_-1": {"direction": ["[1 1 0]", null, "[1 0 0]"], "change_in_formation_energy_meV": [-16, 0, -73], "mean_distance_from_F_to_its_1_nearest_Al_Å": [1.806, 1.811, 1.81], "mean_distance_from_Al_to_its_1_nearest_F_Å": [1.806, 1.811, 1.81]}, "(+1/-1)_above_the_valence_band_eV": [0.682, 0.716, 0.678]}}, "run_times": ["HSE06 relaxation and search for lower states of the perfect supercell, in the DFT code (156 atoms): 30 s on one H200.", "HSE06 relaxation and search for lower states, in the DFT code, 2 runs (157 atoms): 31 to 41 s each on one H100.", "HSE06 relaxations and searches for lower states under strain of the perfect supercell, in the DFT code, 3 runs (156 atoms): 46 to 88 s each on one H200.", "HSE06 relaxations and searches for lower states under strain of the perfect supercell, in the DFT code (156 atoms): 52 s on one H100.", "HSE06 relaxations and searches for lower states under strain, in the DFT code, 2 runs (157 atoms): 179 to 188 s each on one H100.", "DD-r²SCAN relaxation and search for lower states of the perfect supercell, in the DFT code (156 atoms): 40 s on one H200.", "DD-r²SCAN relaxation and search for lower states, in the DFT code, 2 runs (157 atoms): 39 to 60 s each on one H100.", "r²SCAN relaxation and search for lower states of the perfect supercell, in the DFT code (156 atoms): 181 s on 8 vCPUs (AMD EPYC).", "r²SCAN relaxation and search for lower states, in the DFT code, 2 runs (157 atoms): 476 to 677 s each on 8 vCPUs (Intel Xeon)."]}